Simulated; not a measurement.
{"property": "segregation of a dopant, solute or vacancy to a planar fault", "host": "Ta", "host_structure": "bcc", "fault": "top of the slip by 1/2[1 -1 1] on (1 1 0)", "guest": "Co on a site of Ta", "series": ["Guests on sites of Ta at the top of the slip by 1/2[1 -1 1] on (1 1 0) in bcc Ta"], "definition": "A segregation energy is that of the cell with the guest at a site, less that with it at the reference, 10.6 Å from the fault's middle. A negative one means that the fault binds the guest. The crystal has slipped by 0.50 of the vector, where its energy is highest, so a negative one lowers the barrier to slip.", "method": "r²SCAN, with plane waves and PAW, in a fixed periodic cell of 108 sites, in which the faults lie 21 Å apart and the guest 9.3 Å from its images. The learned potential PET-MAD, which knows no charge, relaxed 15 starts, with the guest or its neighbours pushed off each site. r²SCAN relaxed every atom, from each ideal site, keeping each start's symmetry, with each atomic plane's centre held sideways. The plane waves faded out smoothly about a cutoff of 510 eV, with Gaussian smearing of 0.2 eV, and energies are taken to zero width. It was relaxed on 4×3×1 k-points, and its energy is on 7×6×2 (generalised). The DFT code's search for lower electronic states ran on each final structure, on the coarser mesh, and included magnetic ones. PBEsol and RPBE repeated the main sites as single points on r²SCAN's structures, at 390 and 390 eV. The structures were scaled by 0.993 for PBEsol and 1.010 for RPBE, which brings the pure host to that functional's own volume. There is no spin–orbit coupling, and no vibration or temperature. Neighbours are listed out to 3.49 Å, or to 1.22 times the nearest one's distance if that is more.", "known_errors": "These segregation energies haven't been checked against measurements. Wider or longer cells, or denser k-meshes, moved the energies of ten substitutional solutes in nonmagnetic elemental metals by 0.005 eV (5%) on average, and at most by 0.02. Larger cells weren't tried in compounds. A search with three times the starts and no symmetry changed one of 13 cases drawn at random, none of them an interstitial, by over 0.01 eV. That was Ni in TiN, by 0.06, which can leave its site in several directions. A metal's expansion is an estimate, corrected by the finer mesh's stress and a guessed stiffness, and can differ by 0.05 Å from its relaxed structure's.", "doubts": ["Some of these results are doubtful; see the notes after them."], "segregation_energy_on_the_site_nearest_the_fault's_middle_eV": {"r2SCAN": 0.001, "PBEsol": -0.014, "RPBE": -0.03}, "agreement": "A method is within 0.01 of zero, so the sign is unsure. They span 0.031, or 207% of their mean size.", "sites": [{"height_ang": -1.24, "segregation_energy_eV": {"r2SCAN": 0.001, "PBEsol": -0.014, "RPBE": -0.03}, "r2SCAN": {"without_the_guest": {"neighbours_ang": "6 Ta at 2.863, 2 Ta at 2.870, 2 Ta at 3.305, 2 Ta at 3.312", "bader_charge_e": -0.02}, "neighbours_ang": "2 Ta at 2.646, 2 Ta at 2.683, 1 Ta at 2.812, 1 Ta at 2.825, 2 Ta at 2.885, 2 Ta at 3.239, 1 Ta at 3.353, 1 Ta at 3.360", "move_off_the_site_ang": 0.17, "bader_charge_e": -0.92, "moment_muB": 1.32, "segregation_on_the_coarser_mesh_eV": 0.021}}, {"height_ang": -3.59, "segregation_energy_eV": {"r2SCAN": 0.078, "PBEsol": 0.131, "RPBE": 0.108}, "r2SCAN": {"without_the_guest": {"neighbours_ang": "2 Ta at 2.848, 4 Ta at 2.862, 2 Ta at 2.870, 2 Ta at 3.292, 2 Ta at 3.305, 2 Ta at 3.312", "bader_charge_e": 0.02}, "neighbours_ang": "2 Ta at 2.758, 2 Ta at 2.787, 2 Ta at 2.794, 2 Ta at 2.807, 2 Ta at 3.308, 2 Ta at 3.333, 2 Ta at 3.356", "move_off_the_site_ang": 0.02, "bader_charge_e": -0.76, "moment_muB": 1.48, "segregation_on_the_coarser_mesh_eV": 0.085}}, {"height_ang": -5.91, "segregation_energy_eV": {"r2SCAN": 0.017}, "r2SCAN": {"without_the_guest": {"neighbours_ang": "2 Ta at 2.848, 4 Ta at 2.862, 2 Ta at 2.867, 2 Ta at 3.292, 4 Ta at 3.307", "bader_charge_e": 0.01}, "neighbours_ang": "2 Ta at 2.771, 2 Ta at 2.787, 4 Ta at 2.792, 2 Ta at 3.318, 2 Ta at 3.332, 2 Ta at 3.339", "move_off_the_site_ang": 0.0, "bader_charge_e": -0.81, "moment_muB": 1.41, "segregation_on_the_coarser_mesh_eV": 0.029}}, {"height_ang": -8.25, "segregation_energy_eV": {"r2SCAN": -0.001}, "r2SCAN": {"without_the_guest": {"neighbours_ang": "6 Ta at 2.862, 2 Ta at 2.867, 6 Ta at 3.306", "bader_charge_e": 0.0}, "neighbours_ang": "7 Ta at 2.786, 1 Ta at 2.790, 2 Ta at 3.330, 4 Ta at 3.338", "move_off_the_site_ang": 0.0, "bader_charge_e": -0.82, "moment_muB": 1.41, "segregation_on_the_coarser_mesh_eV": 0.012}}, {"height_ang": -10.59, "role": "the reference", "stands_at_eV": 0.0, "r2SCAN": {"without_the_guest": {"neighbours_ang": "8 Ta at 2.862, 6 Ta at 3.305", "bader_charge_e": 0.0}, "neighbours_ang": "6 Ta at 2.784, 2 Ta at 2.789, 4 Ta at 3.333, 2 Ta at 3.338", "move_off_the_site_ang": 0.0, "bader_charge_e": -0.82, "moment_muB": 1.4}}], "change_in_the_fault's_energy_for_each_percent_of_those_sites_mJ_per_m2": {"about": "It's an estimate for dilute guests spread at random, with no segregation. One part sums the energies on the 6 atomic planes of Ta nearest the fault, and is uncertain by about 0.6, from the reference alone. The other is from the fault's own stress, as each per cent changes the lattice by −0.126%, taken as alike along all axes.", "r2SCAN": 2.5, "its_parts": {"from_the_sites": 4.0, "from_the_lattice": -1.5}}, "relaxation_volume_at_the_reference_from_the_cell's_pressure_r2SCAN_ang3": -6.9, "clean_fault_r2SCAN": {"energy_mJ_per_m2": 765, "expansion_along_the_normal_ang": 0.14, "volume_for_each_site_ang3": 18.17}, "perfect_crystal_r2SCAN": {"space_group": "Im-3m (229)", "unstrained_cell_to_which_the_indices_refer": {"a_ang": 3.305, "b_ang": 3.305, "c_ang": 3.305, "alpha": 90.0, "beta": 90.0, "gamma": 90.0}, "bulk_modulus_at_fixed_shape_and_sites_GPa": 200}, "structures_r2SCAN": {"about": "The atoms are those nearest the guest, in Å from it, with z along the fault's normal.", "cell_ang": [[7.633, -5.397, 0.0], [1.908, 10.794, 0.0], [-1.431, 0.0, 21.175]], "at_a_height_of_-1.24_ang": ["Co 0.000 0.000 0.000", "Ta -0.904 2.479 0.177", "Ta 0.893 -2.485 0.175", "Ta 0.943 1.311 -2.141", "Ta -0.952 -1.312 -2.139", "Ta 2.810 0.023 0.118", "Ta -2.822 -0.026 0.115", "Ta 1.366 0.030 2.539", "Ta -1.380 -0.031 2.536", "Ta 1.924 -1.369 -2.215", "Ta -1.931 1.367 -2.214", "Ta 1.930 2.736 0.191", "Ta -1.940 -2.736 0.194", "Ta 0.478 2.769 2.667", "Ta -0.487 -2.780 2.666", "Ta 2.363 -2.699 2.612", "Ta -2.374 2.707 2.614", "Ta -0.003 -0.002 -4.499", "Ta 0.000 4.024 -2.151", "Ta -0.012 -4.025 -2.150", "Ta 3.813 1.349 -2.160", "Ta -3.825 -1.354 -2.160", "Ta -3.820 2.696 0.163", "Ta -4.243 0.001 2.626", "Ta 3.335 2.694 2.665", "Ta -3.348 -2.699 2.663", "Ta -0.491 1.340 4.953", "Ta 0.483 -1.347 4.954"], "at_the_reference": ["Co 0.000 0.000 0.000", "Ta 0.931 1.315 2.271", "Ta 0.931 1.316 -2.269", "Ta -0.931 -1.316 2.269", "Ta -0.931 -1.315 -2.271", "Ta 2.785 -0.007 -0.002", "Ta -2.785 0.007 0.002", "Ta -0.935 2.628 0.001", "Ta 0.935 -2.628 -0.001", "Ta -1.926 1.363 -2.355", "Ta 1.926 -1.363 2.355", "Ta -1.925 1.364 2.355", "Ta 1.925 -1.364 -2.355", "Ta 1.928 2.725 0.000", "Ta -1.928 -2.725 0.000", "Ta 0.000 0.001 -4.653", "Ta 0.000 -0.001 4.653", "Ta 3.806 1.343 2.319", "Ta -3.806 -1.343 -2.319", "Ta -0.004 4.037 -2.319", "Ta 0.004 -4.037 2.319", "Ta -0.003 4.038 2.320", "Ta 3.808 1.343 -2.320", "Ta -3.808 -1.343 2.320", "Ta 0.003 -4.038 -2.320", "Ta 3.816 -2.699 0.000"]}, "notes_on_the_results": {"doubts": ["In PBEsol the largest moments at the main sites are 0, 0 and 0 μB, unlike r²SCAN's, so its energies are of another magnetic state.", "In RPBE the largest moments at the main sites are 0, 0 and 0.68 μB, unlike r²SCAN's, so its energies are of another magnetic state."]}, "run_times": ["r²SCAN relaxation of the perfect crystal, in the DFT code (1 atoms): 18 s on 8 vCPUs (AMD EPYC).", "r²SCAN single points of the perfect crystal, in the DFT code (9 atoms): 131 s on 8 vCPUs (AMD EPYC).", "r²SCAN relaxations and single points along a slip, in the DFT code (9 atoms): 742 s on 16 vCPUs (AMD EPYC).", "a search of a guest's sites and forms on the learned potential PET-MAD (108 atoms): 30 s on 16 vCPUs (AMD EPYC).", "r²SCAN runs of the wide cell without a guest, in the DFT code, 2 runs (108 atoms): 437 to 974 s each on 16 vCPUs (AMD EPYC).", "r²SCAN relaxation and single point of a guest at one site, in the DFT code, 5 runs (108 atoms): 129 to 193 s each on one H100.", "PBEsol search for the perfect crystal's volume, in the DFT code (1 atoms): 7 s on 8 vCPUs (AMD EPYC).", "PBEsol single points on r²SCAN's structures, in the DFT code, 3 runs (108 atoms): 52 to 58 s each on one H100.", "RPBE search for the perfect crystal's volume, in the DFT code (1 atoms): 6 s on 8 vCPUs (AMD EPYC).", "RPBE single points on r²SCAN's structures, in the DFT code, 3 runs (108 atoms): 81 to 115 s each on one H100."]}